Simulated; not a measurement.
{"series": "Pairs of Al on a site of Zr with a defect on a site of Hf in polar Hf0.5Zr0.5O2 with its cations ordered, at the charge -2", "what_changes": "the partner", "about": "These values are gathered from the members' own records, and the series may have further members that aren't given here. A pair of members is compared in the methods that have both. The methods disagree on it if two put it in opposite orders, each by more than any stated margin, and it's otherwise too close to tell if one is within that margin. Signs are counted likewise. A percentage is null where the mean size is within the margin. Agreement between methods doesn't show that they're right.", "quantities": [{"quantity": "the relaxation volume with the Fermi level tied to the valence band's edge, in Å³", "methods_and_checks": ["Plane-wave PAW DFT, from supercells' stresses, with each method on its own lattice. Against measurements, and as a share of their mean size, HSE06 missed the volumes of 12 dopants in Si, Ge, GaAs and diamond by 20% on average, the pressure shifts of 16 levels in Si, Ge, GaAs and InP by 19%, and the traceless dipoles of 6 defects in Si and diamond by 26%, with every clear sign right. Most of those levels' shifts are largely the band's own. No other host was checked, and so no oxide or nitride."], "members": [{"member": "Ta on a site of Hf", "HSE06": 1.3, "DD-r²SCAN": 1.2, "r²SCAN": 1.3}, {"member": "Ti on a site of Hf", "HSE06": -0.5, "DD-r²SCAN": -1.0, "r²SCAN": -0.8}, {"member": "Y on a site of Hf", "HSE06": 5.2, "DD-r²SCAN": 4.5, "r²SCAN": 5.3}], "agreement": {"margin": 0.7, "all methods": {"on_each_member's_sign": {"agree": 2, "disagree": 0, "too_close_to_tell": 1}, "on_each_pair's_order": {"agree": 3, "disagree": 0}}, "DD-r²SCAN against HSE06": {"on_each_member's_sign": {"agree": 2, "disagree": 0, "too_close_to_tell": 1}, "on_each_pair's_order": {"agree": 3, "disagree": 0}, "mean_difference": -0.433, "mean_absolute_difference_as_percent_of_the_mean_size": 18.6, "mean_absolute_difference_in_changes_between_members_as_percent_of_their_mean_size": 10.5}, "r²SCAN against HSE06": {"on_each_member's_sign": {"agree": 2, "disagree": 0, "too_close_to_tell": 1}, "on_each_pair's_order": {"agree": 3, "disagree": 0}, "mean_difference": -0.0667, "mean_absolute_difference_as_percent_of_the_mean_size": 5.7, "mean_absolute_difference_in_changes_between_members_as_percent_of_their_mean_size": 7.0}}}]}